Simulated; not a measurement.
{"formula": "FrCmTe4", "space_group": "P4/nbm", "property": "altermagnetism and spin splitting", "method": {"name": "r²SCAN+rVV10", "program": "dft", "known_error": "Its classing of a given order agreed with a second analysis for all 137 antiferromagnets in our tests, so it is as sure as the calculated order and structure."}, "notes": ["In the calculated order, spins are opposed in half of the Cm–Cm pairs at 4.89 Å and in all at 6.91 Å. The real crystal's pattern can be another.", "The values leave out spin–orbit coupling.", "The remaining notes are on the crystal's structure and ground state.", "Nearly all the compounds of Cm and Fr from which the hull is built are copies of like elements' compounds, so a missing competing phase is likelier than usual.", "Without spin–orbit coupling, a narrow gap in r²SCAN+rVV10 of a compound of Sb, Te, Hg or Tl can be too wide as well as too narrow.", "r²SCAN+rVV10 can choose the wrong magnetic order, or give one to a crystal that really has none."], "caution": "The crystal's structure or ground state is in some doubt; see the notes after the results.", "values": {"is_altermagnet": false, "largest_spin_moment_within_a_sphere_μB": 6.9}, "structure": {"origin_choice": 2, "cell": {"a": 6.912, "c": 9.616}, "sites": [["Fr", "2a", 0.25, 0.25, 0], ["Cm", "2b", 0.25, 0.25, 0.5], ["Te", "8m", 0.1069, 0.8931, 0.3075]], "relaxed_in": "r²SCAN+rVV10", "starting_structure": "a guess, made by putting other elements into another crystal's structure, with its cell estimated from like compounds, by learned potentials and a fit to DFT's volumes"}, "ground_state": {"method": "r²SCAN+rVV10", "program": "dft", "energy_above_hull_meV_per_atom": 0, "magnetic_order": "antiferromagnetic"}, "notes_on_the_results": {"notes": ["It isn't an altermagnet, since a translation takes one spin's atoms to the other's, which makes the two spins' bands the same at every k-point. None of the orders that were searched is one.", "The remaining notes are on the crystal's structure and ground state.", "The ground state's band edges weren't searched for again with spin–orbit coupling, so its gap with that may be too wide."]}}